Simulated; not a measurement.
{"property": "how strain changes a point defect's energies", "host": "α-quartz", "formula": "SiO2", "defect": "an interstitial Ir", "symbol": "Ir_i", "method": "Plane-wave PAW DFT, in a supercell of 144 sites with one k-point away from Γ, Gaussian smearing of 0.01 eV and no symmetry, at 0 K and without vibrations, dispersion or spin–orbit coupling. Each charge starts from its own lowest site, structure and spin, which a search of many sites, rebonded shapes and random moves had found in r²SCAN and HSE06, without strain. HSE06 relaxed the atoms to 0.005 eV/Å without strain, and to 0.01 at each strain of the series. DD-r²SCAN and r²SCAN each moved the atoms again, without strain. Each method has its own lattice and elastic constants, and its cutoff's middle is 510 eV in HSE06, 570 eV in DD-r²SCAN and 570 eV in r²SCAN. DD-r²SCAN is a dielectric-dependent global hybrid on r²SCAN, whose 41.7% of exact exchange is the inverse of r²SCAN's optical permittivity. G₀W₀ gives only the slope of the host's gap, on r²SCAN's orbitals and lattice and among 4×4×2 k-points, and warned that its gap or screening isn't converged. Each relaxed cell was searched for lower electronic states, with an open shell's net spin held. A strained one starts from the unstrained structure and magnetic order, so another form may come lower under strain. Dipoles come from the stress less the perfect supercell's, averaged over the defect's own symmetry. Charged formation energies have Kumagai and Oba's correction, with r²SCAN's static permittivity and its slope in the strain. Their dipoles take the band edge's own slope, in place of the program's estimated offset.", "known_error": "Against measurements, and as a share of their mean size, HSE06 missed the volumes of 12 dopants in Si, Ge, GaAs and diamond by 20% on average, the pressure shifts of 16 levels in Si, Ge, GaAs and InP by 19%, and the traceless dipoles of 6 defects in Si and diamond by 26%, with every clear sign right. Most of those levels' shifts are largely the band's own. No other host was checked, and so no oxide or nitride.", "definitions": "Strain and stress are positive in tension. The conventional cell's a lies along x and its b in the plane of x and y, and tensors are listed as xx, yy, zz, yz, xz and xy. The elastic dipole is minus the formation energy's slope in the strain, with the atoms' chemical potentials fixed. The relaxation volume is that energy's slope in the pressure, where 1 Å³ is 6.24 meV/GPa. It's the crystal's change of volume at a fixed number of sites. An atom's listed neighbours are only its nearest, and may leave out bonds that are over about a tenth longer. A charged defect's values depend on where its electrons go, and have the Fermi level tied to the valence band's top unless they name the conduction band. Where a strain splits either edge, dipoles and slopes take its mean, while the series takes the highest valence state and the lowest conduction one. Under biaxial strain the crystal is a film on the named plane with a free face, and under uniaxial stress a bar along the named direction with free sides, both by linear elasticity. Slopes are for the printed orientation under each equivalent plane or direction. The series takes at each sign the one that lowers the energy most, as if the defect could turn. Each charge is oriented and turned by itself, so the difference of two charges' printed slopes needn't be a level's. The values hold only for the printed form and its copies under the host's symmetry. Any form on an unlike site or along an unlike bond wasn't strained, though it can lie close in energy and have slopes of the other sign.", "notes": ["In this host relaxation volumes, and the slopes that follow from them, can depend on the supercell's size. In r²SCAN a larger supercell changed 5 of 14 tested states' relaxation volumes in this host by 12 to 26%.", "A charged state's volume from the pressure series' energies is rough in this host. A level that involves a strongly relaxed state can depend on the cell. ", "By the search it can also take the charge -2, -1 and +3, at which it wasn't strained.", "All the methods share a supercell and k-point that needn't have the host's symmetry. Where an unpaired electron has nearly equal orbitals to choose from, that can pick one or turn the dipole.", "In HSE06 the relaxation volume of the charge +2 is 7.0 Å³ by the energies at the two pressures, against 8.8 by the stress, so it's unsure or changes quickly with the volume."], "host_crystal": {"space_group": "P3_221", "a_b_c_Å": {"HSE06": [4.982, 4.982, 5.467], "DD-r²SCAN": [4.904, 4.904, 5.392], "r²SCAN": [4.919, 4.919, 5.416]}, "volume_per_atom_Å3": {"HSE06": 13.06, "DD-r²SCAN": 12.48, "r²SCAN": 12.61}, "bulk_modulus_GPa": {"HSE06": 32, "DD-r²SCAN": 36, "r²SCAN": 38}, "elastic_constants_in_HSE06_GPa": {"C11": 87, "C12": -3, "C13": 7, "C14": 20, "C24": -20, "C33": 94, "C44": 55, "C56": 20, "C66": 45}, "band_gap_eV": {"HSE06": 7.7, "DD-r²SCAN": 10.63, "r²SCAN": 6.61}, "gap_under_pressure_meV_per_GPa": {"HSE06": 105.0, "DD-r²SCAN": 129.0, "r²SCAN": 93.1, "G₀W₀": 77.2}, "dipole_to_add_per_unit_charge_for_the_conduction_band_in_HSE06_eV": [3.5, 3.5, 3.0, 0.0, 0.0, 0.0]}, "states": [{"charge": 2, "net_spin_μB": 1, "structure_in_HSE06": {"point_group_within_0.04_Å": "1", "in_words": "One Ir lies between the sites, with 4 O at 2.02 to 2.19 Å and 2 Si at 2.67 to 2.74 Å. One O has 2 Si at 1.68 Å and 1 Ir at 2.02 Å, and lies 0.43 Å from a site of O, which in the perfect crystal has 2 neighbours at a mean 1.61 Å. The host's other largest moves are O by 0.42 Å, O by 0.34 Å, O by 0.33 Å and O by 0.32 Å. The largest moments, in μB, are 0.85 on Ir.", "nearest_atoms_Å": ["O -0.90 0.44 -0.13", "Ir 0.90 -0.44 0.13", "Si -1.71 -0.51 0.99", "Si -0.21 1.73 -0.95", "O 2.67 -1.52 0.24", "O 1.21 1.00 -1.49", "O -0.34 -1.20 1.71", "O -2.53 0.42 1.95", "O 1.74 2.96 -3.16"]}, "Bader_charges_and_volumes_in_HSE06": "Ir +1.12 e and 18.7 Å³; O -1.54 e and 14.0 Å³; the perfect host's O -1.68 e and 18.2 Å³; the perfect host's Si +3.35 e and 2.7 Å³", "elastic_dipole_eV": {"HSE06": [2.8, 2.1, -0.1, 4.9, 1.7, -1.8], "DD-r²SCAN": [3.5, 3.0, 0.8, 4.4, 1.7, -1.9], "r²SCAN": [3.3, 3.2, 1.3, 4.2, 1.5, -1.8]}, "relaxation_volume_Å3": {"HSE06": 8.8, "DD-r²SCAN": 11.4, "r²SCAN": 11.5}, "relaxation_volume_with_the_Fermi_level_at_the_conduction_band_Å3": {"HSE06": 42.4, "DD-r²SCAN": 52.7, "r²SCAN": 41.3}, "slopes_of_the_formation_energy": {"meV_per_%_of_biaxial_strain": {"(0 0 1)": {"HSE06": -50, "DD-r²SCAN": -64, "r²SCAN": -62}}, "meV_per_%_of_strain_under_uniaxial_stress": {"[1 0 0], [1 1 0]": {"HSE06": -9, "DD-r²SCAN": -11, "r²SCAN": -11}, "[0 1 0]": {"HSE06": -53, "DD-r²SCAN": -60, "r²SCAN": -55}}}}, {"charge": 1, "net_spin_μB": 2, "structure_in_HSE06": {"point_group_within_0.04_Å": "2", "in_words": "One Ir lies between the sites, with 2 O at 2.09 Å. The largest moments, in μB, are 1.69 on Ir.", "nearest_atoms_Å": ["Ir 0.00 0.00 0.00", "O -1.81 -1.02 0.18", "O 1.79 1.06 -0.18"]}, "Bader_charges_and_volumes_in_HSE06": "Ir +0.63 e and 23.0 Å³", "elastic_dipole_eV": {"HSE06": [5.1, 3.8, 3.7, -0.2, -0.4, 1.2], "DD-r²SCAN": [6.3, 4.5, 4.3, -0.1, -0.2, 1.6], "r²SCAN": [5.7, 4.2, 4.3, -0.3, -0.2, 1.6]}, "relaxation_volume_Å3": {"HSE06": 21.1, "DD-r²SCAN": 22.6, "r²SCAN": 20.1}, "relaxation_volume_with_the_Fermi_level_at_the_conduction_band_Å3": {"HSE06": 38.0, "DD-r²SCAN": 43.3, "r²SCAN": 35.0}, "slopes_of_the_formation_energy": {"meV_per_%_of_biaxial_strain": {"(0 0 1)": {"HSE06": -83, "DD-r²SCAN": -101, "r²SCAN": -90}}, "meV_per_%_of_strain_under_uniaxial_stress": {"[1 0 0], [1 1 0]": {"HSE06": -48, "DD-r²SCAN": -54, "r²SCAN": -48}, "[0 1 0]": {"HSE06": -24, "DD-r²SCAN": -21, "r²SCAN": -16}}}}, {"charge": 0, "net_spin_μB": 1, "structure_in_HSE06": {"point_group_within_0.04_Å": "1", "in_words": "One Ir lies between the sites, with 1 O at 1.94 Å, 1 O at 2.12 Å, 1 Si at 2.24 Å and 1 Si at 2.71 Å. One O lies between the sites, with 1 Si at 1.62 Å and 1 Ir at 1.94 Å. A site of O, which in the perfect crystal has 2 neighbours at a mean 1.61 Å, is empty, with 1 Si at 1.74 Å and 1 Si at 1.93 Å from its middle. The host's other largest moves are O by 0.67 Å, O by 0.50 Å, O by 0.44 Å and O by 0.39 Å. The largest moments, in μB, are 0.87 on Ir.", "nearest_atoms_Å": ["O -0.63 0.38 -0.47", "Ir 0.89 -0.53 0.33", "Si 0.07 1.80 -0.79", "Si -1.07 -0.73 1.41", "O 2.73 -1.58 0.51", "O -0.92 2.43 -1.89", "O 1.56 1.66 -1.41", "O -0.71 -1.44 2.84", "O -0.79 -3.36 4.46"]}, "Bader_charges_and_volumes_in_HSE06": "Ir -0.12 e and 26.2 Å³; O -1.38 e and 14.0 Å³", "elastic_dipole_eV": {"HSE06": [0.2, 10.2, 8.9, -8.0, 2.6, 0.0], "DD-r²SCAN": [2.5, 8.5, 9.0, -7.4, 1.8, -0.5], "r²SCAN": [2.7, 9.0, 9.6, -7.7, 1.6, -0.4]}, "relaxation_volume_Å3": {"HSE06": 31.5, "DD-r²SCAN": 29.0, "r²SCAN": 28.9}, "slopes_of_the_formation_energy": {"meV_per_%_of_biaxial_strain": {"(0 0 1)": {"HSE06": -91, "DD-r²SCAN": -96, "r²SCAN": -95}}, "meV_per_%_of_strain_under_uniaxial_stress": {"[1 0 0]": {"HSE06": -22, "DD-r²SCAN": -37, "r²SCAN": -30}, "[1 1 0]": {"HSE06": -46, "DD-r²SCAN": -31, "r²SCAN": -36}, "[0 1 0]": {"HSE06": -63, "DD-r²SCAN": -55, "r²SCAN": -53}}}}], "levels": [{"transition": "(+2/+1)", "above_the_valence_band_eV": {"HSE06": 2.53, "DD-r²SCAN": 4.08, "r²SCAN": 1.67}, "growth_of_its_distance_from_the_valence_band_meV_per_GPa": {"HSE06": 77, "DD-r²SCAN": 70, "r²SCAN": 54}, "growth_of_its_distance_from_the_conduction_band_meV_per_GPa": {"HSE06": 28, "DD-r²SCAN": 59, "r²SCAN": 39}}, {"transition": "(+1/0)", "above_the_valence_band_eV": {"HSE06": 4.01, "DD-r²SCAN": 6.25, "r²SCAN": 3.07}, "growth_of_its_distance_from_the_valence_band_meV_per_GPa": {"HSE06": 65, "DD-r²SCAN": 40, "r²SCAN": 55}, "growth_of_its_distance_from_the_conduction_band_meV_per_GPa": {"HSE06": 40, "DD-r²SCAN": 89, "r²SCAN": 38}}], "agreement_of_the_methods": "Each of the defect's volumes and slopes has 3 methods. Of the 19 that aren't close to zero, they agree on every sign, and their range is a median 22% of the largest size. They agree on the order of the charges' volumes.", "series_in_HSE06": {"hydrostatic_pressure": {"volume_change_%": [-1.5, 0.0, 1.5], "pressure_GPa": [0.52, 0.0, -0.45], "band_gap_eV": [7.754, 7.702, 7.649], "charge_+2": {"change_in_formation_energy_meV": [28, 0, -14], "the_same_at_the_conduction_band_meV": [131, 0, -121], "mean_distance_from_Ir_to_its_4_nearest_O_Å": [2.106, 2.108, 2.11]}, "charge_+1": {"change_in_formation_energy_meV": [64, 0, -56], "the_same_at_the_conduction_band_meV": [116, 0, -110], "mean_distance_from_Ir_to_its_2_nearest_O_Å": [2.086, 2.086, 2.087]}, "charge_0": {"change_in_formation_energy_meV": [95, 0, -92], "mean_distance_from_Ir_to_its_2_nearest_O_Å": [2.036, 2.032, 2.027]}, "(+2/+1)_above_the_valence_band_eV": [2.566, 2.529, 2.487], "(+1/0)_above_the_valence_band_eV": [4.044, 4.014, 3.978]}, "biaxial_strain_on_(0 0 1)": {"strain_%": [-2.0, -1.0, 0.0, 1.0, 2.0], "stress_GPa": [-1.82, -0.88, 0.0, 0.78, 1.53], "volume_change_per_unit_strain": 1.85, "band_gap_eV": [7.834, 7.768, 7.702, 7.633, 7.55], "rise_of_the_valence_top_beyond_its_mean_slope_meV": [-1, -1, 0, 4, 21], "charge_+2": {"change_in_formation_energy_meV": [112, 52, 0, -37, -38], "the_same_at_the_conduction_band_meV": [375, 184, 0, -176, -343], "mean_distance_from_Ir_to_its_4_nearest_O_Å": [2.106, 2.107, 2.108, 2.11, 2.114]}, "charge_+1": {"change_in_formation_energy_meV": [178, 85, 0, -76, -131], "the_same_at_the_conduction_band_meV": [310, 151, 0, -145, -283], "mean_distance_from_Ir_to_its_2_nearest_O_Å": [2.083, 2.085, 2.086, 2.087, 2.086]}, "charge_0": {"change_in_formation_energy_meV": [185, 91, 0, -90, -185], "mean_distance_from_Ir_to_its_2_nearest_O_Å": [2.041, 2.037, 2.032, 2.026, 2.021]}, "(+2/+1)_above_the_valence_band_eV": [2.596, 2.563, 2.529, 2.491, 2.436], "(+1/0)_above_the_valence_band_eV": [4.02, 4.02, 4.014, 3.999, 3.96]}, "uniaxial_stress_along_[1 0 0]_unless_another_is_named": {"strain_%": [-1.0, 0.0, 1.0], "stress_GPa": [-0.8, 0.0, 0.8], "volume_change_per_unit_strain": 0.89, "band_gap_eV": [7.733, 7.702, 7.657], "rise_of_the_valence_top_beyond_its_mean_slope_meV": [0, 0, 13], "charge_+2": {"direction": ["[1 0 0]", null, "[0 1 0]"], "change_in_formation_energy_meV": [9, 0, -24], "the_same_at_the_conduction_band_meV": [71, 0, -114], "mean_distance_from_Ir_to_its_4_nearest_O_Å": [2.105, 2.108, 2.107]}, "charge_+1": {"direction": ["[0 1 0]", null, "[1 0 0]"], "change_in_formation_energy_meV": [24, 0, -32], "the_same_at_the_conduction_band_meV": [55, 0, -77], "mean_distance_from_Ir_to_its_2_nearest_O_Å": [2.088, 2.086, 2.087]}, "charge_0": {"direction": ["[1 0 0]", null, "[0 1 0]"], "change_in_formation_energy_meV": [28, 0, -63], "mean_distance_from_Ir_to_its_2_nearest_O_Å": [2.03, 2.032, 2.027]}, "(+2/+1)_above_the_valence_band_eV": [2.544, 2.529, 2.521], "(+1/0)_above_the_valence_band_eV": [4.018, 4.014, 3.983]}}, "run_times": ["HSE06 relaxation and search for lower states of the perfect supercell, in the DFT code (144 atoms): 24 s on one H200.", "HSE06 relaxation and search for lower states, in the DFT code, 3 runs (145 atoms): 32 to 52 s each on one H100.", "HSE06 relaxations and searches for lower states under strain of the perfect supercell, in the DFT code (144 atoms): 37 s on one H100.", "HSE06 relaxations and searches for lower states under strain of the perfect supercell, in the DFT code, 3 runs (144 atoms): 38 to 68 s each on one H200.", "HSE06 relaxations and searches for lower states under strain, in the DFT code, 3 runs (145 atoms): 183 to 223 s each on one H100.", "DD-r²SCAN relaxation and search for lower states of the perfect supercell, in the DFT code (144 atoms): 47 s on one H200.", "DD-r²SCAN relaxation and search for lower states, in the DFT code, 3 runs (145 atoms): 56 to 86 s each on one H100.", "r²SCAN relaxation and search for lower states of the perfect supercell, in the DFT code (144 atoms): 97 s on 8 vCPUs (AMD EPYC).", "r²SCAN relaxation and search for lower states, in the DFT code, 3 runs (145 atoms): 512 to 599 s each on 8 vCPUs (Intel Xeon)."]}